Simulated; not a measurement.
{"series": "Mn clusters on bare GaN(10-10)", "what_changes": "the number of atoms", "about": "These values are gathered from the members' own records, and the series may have further members that aren't given here. A pair of members is compared in the methods that have both. The methods disagree on it if two put it in opposite orders, each by more than any stated margin, and it's otherwise too close to tell if one is within that margin. Signs are counted likewise. A percentage is null where the mean size is within the margin. Agreement between methods doesn't show that they're right.", "quantities": [{"quantity": "heaped less flat, for the whole cluster (positive if flat is lower), in eV", "methods_and_checks": ["Slab DFT in our DFT code, on the lowest flat and heaped clusters that a search with learned potentials and DFT found. Each semilocal method relaxed those, and any hybrid's or VASP's values are single points. A positive binding is a gain. One that breaks or much stretches a bond of the slab counts as reacted, and is used only where no other was found, or where most clusters react. A cluster is heaped if an atom sits on top of others, or stands over 1.2 Å above one and clearly further from the slab, so an upright one counts. Any other is called flat, and can be tilted, puckered or even three-dimensional. Either may be a saddle. This method missed our own marks against measurements. In r²SCAN+rVV10, dimers' binding on metals had a median error of 47% (0.09 eV; always guessing the measured median gives 34%), too strong in 6 of 14, with the right sign in 10 of 11 changes over 0.1 eV. Lone atoms' binding, nearly all on metals, had a median error of 26% (0.53 eV; always guessing the measured median gives 15%), too strong in 21 of 26, with the right sign in 48 of 62 changes over 0.1 eV. Whether the flat cluster of six is the lower gave the observed wetting in 50 of 59 pairs, and wrongly said 'wets' in 9 and 'does not wet' in 0, while guessing that metals alone are wetted gets 50. No nitride, silica or passivated face was among these. The search can miss a form's lowest cluster, and the slab, its mesh or a sheet's cell can be too small. A search of twice the effort from another seed, on 25 random pairs whose surface mostly stays intact, ended over 0.1 eV lower for 8 of 129 structures and as much higher for 1 (by at most 1.2 eV, or 11% of that one's binding against free atoms). It found 6 forms that the first hadn't, and missed 3. With a denser mesh (and a metal one layer thicker) or a wider sheet, the binding per atom of 12 clusters of four against free atoms moved by at most 0.09 eV (2%). Heaped less flat moved by at most 0.11 eV (10% of its mean size), but for one case whose new search missed the lowest heap, by 2.0 eV."], "members": [{"member": "2 atoms", "note": "Its own record lists doubts.", "r²SCAN+rVV10": 1.77, "rev-vdW-DF2": 1.58, "HSE06+D3(BJ)": 1.51}, {"member": "5 atoms", "note": "Its own record lists doubts.", "r²SCAN+rVV10": 1.38, "PBEsol": 0.84, "rev-vdW-DF2": 0.94}, {"member": "6 atoms", "note": "Its flat form's atoms differ in height by 1.0 Å, so that form isn't a level layer. Its own record lists doubts.", "r²SCAN+rVV10": 0.42, "PBEsol": 0.34, "rev-vdW-DF2": 0.38, "HSE06+D3(BJ)": 0.36}], "agreement": {"margin": 0.05, "all methods": {"on_each_member's_sign": {"agree": 3, "disagree": 0}, "on_each_pair's_order": {"agree": 3, "disagree": 0}}, "rev-vdW-DF2 against r²SCAN+rVV10": {"on_each_member's_sign": {"agree": 3, "disagree": 0}, "on_each_pair's_order": {"agree": 3, "disagree": 0}, "mean_difference": -0.223, "mean_absolute_difference_as_percent_of_the_mean_size": 18.8, "mean_absolute_difference_in_changes_between_members_as_percent_of_their_mean_size": 29.6}, "HSE06+D3(BJ) against r²SCAN+rVV10": {"on_each_member's_sign": {"agree": 2, "disagree": 0}, "on_each_pair's_order": {"agree": 1, "disagree": 0}, "mean_difference": -0.16, "mean_absolute_difference_as_percent_of_the_mean_size": 14.6, "mean_absolute_difference_in_changes_between_members_as_percent_of_their_mean_size": 14.8}, "PBEsol against r²SCAN+rVV10": {"on_each_member's_sign": {"agree": 2, "disagree": 0}, "on_each_pair's_order": {"agree": 1, "disagree": 0}, "mean_difference": -0.31, "mean_absolute_difference_as_percent_of_the_mean_size": 34.4, "mean_absolute_difference_in_changes_between_members_as_percent_of_their_mean_size": 47.9}}}, {"quantity": "binding of the last atom, against a lone adatom, in eV", "methods_and_checks": ["Slab DFT in our DFT code, on the lowest flat and heaped clusters that a search with learned potentials and DFT found. Each semilocal method relaxed those, and any hybrid's or VASP's values are single points. A positive binding is a gain. One that breaks or much stretches a bond of the slab counts as reacted, and is used only where no other was found, or where most clusters react. A cluster is heaped if an atom sits on top of others, or stands over 1.2 Å above one and clearly further from the slab, so an upright one counts. Any other is called flat, and can be tilted, puckered or even three-dimensional. Either may be a saddle. This method missed our own marks against measurements. In r²SCAN+rVV10, dimers' binding on metals had a median error of 47% (0.09 eV; always guessing the measured median gives 34%), too strong in 6 of 14, with the right sign in 10 of 11 changes over 0.1 eV. Lone atoms' binding, nearly all on metals, had a median error of 26% (0.53 eV; always guessing the measured median gives 15%), too strong in 21 of 26, with the right sign in 48 of 62 changes over 0.1 eV. Whether the flat cluster of six is the lower gave the observed wetting in 50 of 59 pairs, and wrongly said 'wets' in 9 and 'does not wet' in 0, while guessing that metals alone are wetted gets 50. No nitride, silica or passivated face was among these. The search can miss a form's lowest cluster, and the slab, its mesh or a sheet's cell can be too small. A search of twice the effort from another seed, on 25 random pairs whose surface mostly stays intact, ended over 0.1 eV lower for 8 of 129 structures and as much higher for 1 (by at most 1.2 eV, or 11% of that one's binding against free atoms). It found 6 forms that the first hadn't, and missed 3. With a denser mesh (and a metal one layer thicker) or a wider sheet, the binding per atom of 12 clusters of four against free atoms moved by at most 0.09 eV (2%). Heaped less flat moved by at most 0.11 eV (10% of its mean size), but for one case whose new search missed the lowest heap, by 2.0 eV."], "members": [{"member": "2 atoms", "note": "Its own record lists doubts.", "r²SCAN+rVV10": 0.16, "PBEsol": 0.57, "rev-vdW-DF2": 0.38, "HSE06+D3(BJ)": -0.02}, {"member": "3 atoms", "note": "Its own record lists doubts.", "r²SCAN+rVV10": 0.12, "PBEsol": 0.21, "rev-vdW-DF2": 0.15}, {"member": "4 atoms", "note": "Its flat form's atoms differ in height by 0.8 Å, so that form isn't a level layer. Its own record lists doubts.", "r²SCAN+rVV10": 0.72, "PBEsol": 1.44, "rev-vdW-DF2": 0.99}, {"member": "5 atoms", "note": "Its own record lists doubts.", "r²SCAN+rVV10": 1.05, "PBEsol": 1.03, "rev-vdW-DF2": 0.94}, {"member": "6 atoms", "note": "Its flat form's atoms differ in height by 1.0 Å, so that form isn't a level layer. Its own record lists doubts.", "r²SCAN+rVV10": 0.18, "PBEsol": 0.52, "rev-vdW-DF2": 0.3}], "agreement": {"margin": 0.05, "all methods": {"on_each_member's_sign": {"agree": 4, "disagree": 0, "too_close_to_tell": 1}, "on_each_pair's_order": {"agree": 7, "disagree": 1, "too_close_to_tell": 2}}, "PBEsol against r²SCAN+rVV10": {"on_each_member's_sign": {"agree": 5, "disagree": 0}, "on_each_pair's_order": {"agree": 7, "disagree": 1, "too_close_to_tell": 2}, "mean_difference": 0.308, "mean_absolute_difference_as_percent_of_the_mean_size": 70.9, "mean_absolute_difference_in_changes_between_members_as_percent_of_their_mean_size": 74.4}, "rev-vdW-DF2 against r²SCAN+rVV10": {"on_each_member's_sign": {"agree": 5, "disagree": 0}, "on_each_pair's_order": {"agree": 7, "disagree": 0, "too_close_to_tell": 3}, "mean_difference": 0.106, "mean_absolute_difference_as_percent_of_the_mean_size": 33.6, "mean_absolute_difference_in_changes_between_members_as_percent_of_their_mean_size": 39.3}}}]}